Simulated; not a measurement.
{"formula": "Ti2Se9", "space_group": "P-1", "property": "infrared spectrum", "method": {"name": "r²SCAN+rVV10, from the harmonic vibrations at Γ and the Born charges, with the response to a field in r²SCAN", "program": "dft", "known_error": "In our tests of r²SCAN on 200 measured infrared and Raman lines of 41 crystals, half of the frequencies were within 1.6% and nine in ten within 7%, soft ones worst, but no intensity was compared with a measurement."}, "notes": ["By symmetry, the optical modes are 33Ag, seen in Raman spectra alone; and 30Au, seen in infrared spectra alone.", "Only a few kinds of bond are examined in naming a mode's motion, so it may also stretch others.", "The lines are at their harmonic, transverse frequencies. Stability away from Γ wasn't calculated. Intensities are areas, averaged over directions and for a mole of the formula as it's written. A relative one has the largest as 100, and is null where symmetry forbids the line. Only the main shares of the kinetic energy are given."], "caution": "The crystal's structure or ground state is in some doubt; see the notes after the results.", "structure": {"cell": {"a": 8.189, "b": 8.294, "c": 8.43, "alpha": 97.52, "beta": 95.21, "gamma": 91.06}, "sites": [["Ti", "2i", 0.0893, 0.1491, 0.1152], ["Ti", "2i", 0.4052, 0.3899, 0.3499], ["Se", "2i", 0.052, 0.5897, 0.7731], ["Se", "2i", 0.0812, 0.8414, 0.1611], ["Se", "2i", 0.1125, 0.281, 0.4156], ["Se", "2i", 0.1638, 0.0224, 0.8252], ["Se", "2i", 0.2258, 0.4277, 0.0881], ["Se", "2i", 0.3116, 0.6641, 0.508], ["Se", "2i", 0.4079, 0.0942, 0.1949], ["Se", "2i", 0.468, 0.3154, 0.6459], ["Se", "2i", 0.4758, 0.6923, 0.9214]], "relaxed_in": "r²SCAN+rVV10", "starting_structure": "a guess, made by putting other elements into another crystal's structure, and relaxing or resizing it with learned potentials"}, "values": {"infrared_active_lines": 30, "strongest_line_cm-1": 245, "its_intensity_km_per_mol": 758, "total_intensity_km_per_mol": 1857, "highest_polar_longitudinal_frequency_cm-1": 339, "lines": [{"frequency_cm-1": 28, "symmetry": "Ag", "relative_intensity": null, "raman_active": true, "kinetic_energy": "Se 100%"}, {"frequency_cm-1": 36, "symmetry": "Au", "relative_intensity": 0, "raman_active": false, "kinetic_energy": "Se 92%"}, {"frequency_cm-1": 43, "symmetry": "Au", "relative_intensity": 4, "raman_active": false, "kinetic_energy": "Se 90%"}, {"frequency_cm-1": 46, "symmetry": "Ag", "relative_intensity": null, "raman_active": true, "kinetic_energy": "Se 93%"}, {"frequency_cm-1": 51, "symmetry": "Ag", "relative_intensity": null, "raman_active": true, "kinetic_energy": "Se 92%"}, {"frequency_cm-1": 57, "symmetry": "Au", "relative_intensity": 0, "raman_active": false, "kinetic_energy": "Se 99%"}, {"frequency_cm-1": 58, "symmetry": "Ag", "relative_intensity": null, "raman_active": true, "kinetic_energy": "Se 100%"}, {"frequency_cm-1": 67, "symmetry": "Ag", "relative_intensity": null, "raman_active": true, "kinetic_energy": "Se 98%"}, {"frequency_cm-1": 73, "symmetry": "Au", "relative_intensity": 47, "raman_active": false, "kinetic_energy": "Se 94%", "motion": "stretches Se–Se"}, {"frequency_cm-1": 83, "symmetry": "Au", "relative_intensity": 0, "raman_active": false, "kinetic_energy": "Se 94%"}, {"frequency_cm-1": 83, "symmetry": "Ag", "relative_intensity": null, "raman_active": true, "kinetic_energy": "Se 99%"}, {"frequency_cm-1": 88, "symmetry": "Ag", "relative_intensity": null, "raman_active": true, "kinetic_energy": "Se 95%"}, {"frequency_cm-1": 88, "symmetry": "Au", "relative_intensity": 1, "raman_active": false, "kinetic_energy": "Se 98%"}, {"frequency_cm-1": 91, "symmetry": "Ag", "relative_intensity": null, "raman_active": true, "kinetic_energy": "Se 95%"}, {"frequency_cm-1": 94, "symmetry": "Ag", "relative_intensity": null, "raman_active": true, "kinetic_energy": "Se 93%"}, {"frequency_cm-1": 98, "symmetry": "Au", "relative_intensity": 0, "raman_active": false, "kinetic_energy": "Se 96%"}, {"frequency_cm-1": 100, "symmetry": "Au", "relative_intensity": 3, "raman_active": false, "kinetic_energy": "Se 100%"}, {"frequency_cm-1": 101, "symmetry": "Ag", "relative_intensity": null, "raman_active": true, "kinetic_energy": "Se 96%"}, {"frequency_cm-1": 102, "symmetry": "Ag", "relative_intensity": null, "raman_active": true, "kinetic_energy": "Se 95%"}, {"frequency_cm-1": 107, "symmetry": "Au", "relative_intensity": 0, "raman_active": false, "kinetic_energy": "Se 99%"}, {"frequency_cm-1": 114, "symmetry": "Ag", "relative_intensity": null, "raman_active": true, "kinetic_energy": "Se 96%"}, {"frequency_cm-1": 115, "symmetry": "Au", "relative_intensity": 0, "raman_active": false, "kinetic_energy": "Se 94%"}, {"frequency_cm-1": 117, "symmetry": "Au", "relative_intensity": 1, "raman_active": false, "kinetic_energy": "Se 96%"}, {"frequency_cm-1": 117, "symmetry": "Ag", "relative_intensity": null, "raman_active": true, "kinetic_energy": "Se 99%"}, {"frequency_cm-1": 119, "symmetry": "Ag", "relative_intensity": null, "raman_active": true, "kinetic_energy": "Se 99%"}, {"frequency_cm-1": 127, "symmetry": "Ag", "relative_intensity": null, "raman_active": true, "kinetic_energy": "Se 99%"}, {"frequency_cm-1": 131, "symmetry": "Au", "relative_intensity": 0, "raman_active": false, "kinetic_energy": "Se 99%"}, {"frequency_cm-1": 132, "symmetry": "Ag", "relative_intensity": null, "raman_active": true, "kinetic_energy": "Se 96%"}, {"frequency_cm-1": 134, "symmetry": "Au", "relative_intensity": 0, "raman_active": false, "kinetic_energy": "Se 97%"}, {"frequency_cm-1": 135, "symmetry": "Au", "relative_intensity": 1, "raman_active": false, "kinetic_energy": "Se 98%"}, {"frequency_cm-1": 137, "symmetry": "Ag", "relative_intensity": null, "raman_active": true, "kinetic_energy": "Se 96%"}, {"frequency_cm-1": 139, "symmetry": "Ag", "relative_intensity": null, "raman_active": true, "kinetic_energy": "Se 96%"}, {"frequency_cm-1": 139, "symmetry": "Au", "relative_intensity": 3, "raman_active": false, "kinetic_energy": "Se 98%"}, {"frequency_cm-1": 144, "symmetry": "Au", "relative_intensity": 0, "raman_active": false, "kinetic_energy": "Se 99%"}, {"frequency_cm-1": 147, "symmetry": "Ag", "relative_intensity": null, "raman_active": true, "kinetic_energy": "Se 99%"}, {"frequency_cm-1": 150, "symmetry": "Au", "relative_intensity": 0, "raman_active": false, "kinetic_energy": "Se 99%"}, {"frequency_cm-1": 151, "symmetry": "Ag", "relative_intensity": null, "raman_active": true, "kinetic_energy": "Se 98%"}, {"frequency_cm-1": 157, "symmetry": "Ag", "relative_intensity": null, "raman_active": true, "kinetic_energy": "Se 100%"}, {"frequency_cm-1": 160, "symmetry": "Au", "relative_intensity": 0, "raman_active": false, "kinetic_energy": "Se 99%"}, {"frequency_cm-1": 169, "symmetry": "Ag", "relative_intensity": null, "raman_active": true, "kinetic_energy": "Se 96%"}, {"frequency_cm-1": 170, "symmetry": "Au", "relative_intensity": 0, "raman_active": false, "kinetic_energy": "Se 98%"}, {"frequency_cm-1": 185, "symmetry": "Ag", "relative_intensity": null, "raman_active": true, "kinetic_energy": "Se 96%"}, {"frequency_cm-1": 188, "symmetry": "Au", "relative_intensity": 0, "raman_active": false, "kinetic_energy": "Se 97%"}, {"frequency_cm-1": 245, "symmetry": "Au", "relative_intensity": 100, "raman_active": false, "kinetic_energy": "Ti 66%, Se 34%"}, {"frequency_cm-1": 249, "symmetry": "Ag", "relative_intensity": null, "raman_active": true, "kinetic_energy": "Ti 67%, Se 33%"}, {"frequency_cm-1": 250, "symmetry": "Au", "relative_intensity": 10, "raman_active": false, "kinetic_energy": "Se 61%, Ti 39%", "motion": "stretches Se–Se"}, {"frequency_cm-1": 258, "symmetry": "Ag", "relative_intensity": null, "raman_active": true, "kinetic_energy": "Ti 51%, Se 49%"}, {"frequency_cm-1": 260, "symmetry": "Ag", "relative_intensity": null, "raman_active": true, "kinetic_energy": "Ti 66%, Se 34%"}, {"frequency_cm-1": 262, "symmetry": "Ag", "relative_intensity": null, "raman_active": true, "kinetic_energy": "Ti 61%, Se 39%"}, {"frequency_cm-1": 263, "symmetry": "Au", "relative_intensity": 17, "raman_active": false, "kinetic_energy": "Se 56%, Ti 44%"}, {"frequency_cm-1": 269, "symmetry": "Au", "relative_intensity": 3, "raman_active": false, "kinetic_energy": "Se 68%, Ti 32%", "motion": "stretches Se–Se"}, {"frequency_cm-1": 272, "symmetry": "Au", "relative_intensity": 5, "raman_active": false, "kinetic_energy": "Se 54%, Ti 46%"}, {"frequency_cm-1": 272, "symmetry": "Ag", "relative_intensity": null, "raman_active": true, "kinetic_energy": "Se 54%, Ti 46%"}, {"frequency_cm-1": 282, "symmetry": "Ag", "relative_intensity": null, "raman_active": true, "kinetic_energy": "Ti 54%, Se 46%"}, {"frequency_cm-1": 287, "symmetry": "Au", "relative_intensity": 0, "raman_active": false, "kinetic_energy": "Ti 63%, Se 37%"}, {"frequency_cm-1": 301, "symmetry": "Ag", "relative_intensity": null, "raman_active": true, "kinetic_energy": "Se 84%, Ti 16%", "motion": "stretches Se–Se"}, {"frequency_cm-1": 308, "symmetry": "Au", "relative_intensity": 2, "raman_active": false, "kinetic_energy": "Ti 57%, Se 43%"}, {"frequency_cm-1": 309, "symmetry": "Ag", "relative_intensity": null, "raman_active": true, "kinetic_energy": "Se 83%, Ti 17%", "motion": "stretches Se–Se"}, {"frequency_cm-1": 315, "symmetry": "Au", "relative_intensity": 25, "raman_active": false, "kinetic_energy": "Ti 65%, Se 35%"}, {"frequency_cm-1": 329, "symmetry": "Au", "relative_intensity": 5, "raman_active": false, "kinetic_energy": "Se 59%, Ti 41%", "motion": "stretches Se–Se"}, {"frequency_cm-1": 336, "symmetry": "Au", "relative_intensity": 11, "raman_active": false, "kinetic_energy": "Se 52%, Ti 48%"}, {"frequency_cm-1": 348, "symmetry": "Ag", "relative_intensity": null, "raman_active": true, "kinetic_energy": "Ti 74%, Se 26%"}, {"frequency_cm-1": 355, "symmetry": "Ag", "relative_intensity": null, "raman_active": true, "kinetic_energy": "Ti 75%, Se 25%"}]}, "ground_state": {"method": "r²SCAN+rVV10", "program": "dft", "energy_above_hull_meV_per_atom": 26, "magnetic_order": "none"}, "notes_on_the_results": {"notes": ["The Born charges, as means over directions and each element's atoms, are 2.40 for Ti and −0.53 for Se. A line's dipole needn't follow from the mean Born charges, since their principal values run from 0.44 to 5.26 for Ti and from −2.78 to 3.66 for Se.", "The remaining notes are on the crystal's structure and ground state.", "At its size, the gap in r²SCAN+rVV10 is typically 20 to 40% too narrow, by our tests, and can be under half the real one."]}, "run_times": {"this_property": ["r²SCAN+rVV10 finite-difference Γ-point phonons with their ground state (22 atoms, 48 k-points): 26 min on 16 vCPUs (Intel Xeon).", "r²SCAN DFPT permittivity and Born charges with their ground state (22 atoms, 48 k-points, further k-points of its own for the field's response): 5.0 min on 16 vCPUs (Intel Xeon).", "Together these used 8.2 vCPU-hours."]}}